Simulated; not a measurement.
{"reaction": "RhHCl2 + BH3 → RhH2Cl + BH2Cl", "what": "Exchange of ligands in the gas: Cl on Rh changes places with H on the B of BH3.", "about": "One reaction of two uncharged molecules in the gas. The first is a precursor for atomic layer or chemical vapour deposition, a fragment of one or the product of its earlier exchanges, and the other a co-reactant, etchant, by-product or radical that it may meet. Such reactions run where doses overlap, and are only analogues of those on a surface. The reaction was listed by rule, so the same pair may react faster in another way, and its molecules may never have been made. Each is taken as a monomer, though some, such as BH3 and many of Al's, dimerise. Formulas show which atoms are joined, and no multiple bonds.", "method": {"program": "PySCF 2.15.1, in Gaussian basis sets with density fitting. Elements beyond Kr have scalar-relativistic core potentials, and lighter ones no relativity.", "search": "The learned potential OrbMol-v2 searched each molecule's shapes, conformers and spins. It sought the path from random guesses with the bonds half made, and by drawing the free molecules together, and followed each saddle down on both sides. Isomers of one complex are taken to interconvert freely.", "structures": "The lowest few forms of each molecule and the lowest path's saddles were relaxed in ωB97X-D3(BJ), in def2-TZVP with def2-SVP on C and H. So were that path's intermediates, and the reactants' complex and the deepest one where the potential binds them by over 34 kJ/mol, in one whole spin. That functional also gave the harmonic vibrations (by finite differences), the dipoles, the Mayer bond orders and the Hirshfeld charges, whose free atoms are spherical, spin-restricted Hartree–Fock ones.", "energies": "Single points on those structures in def2-TZVPD, with no counterpoise correction. ωB97M-V is the main method, and each molecule has the spin that is lowest in it. Open shells are unrestricted, and so is a singlet saddle, pair's complex or molecule with a partly filled d shell, where ωB97X-D3(BJ) finds that lower. Those states were tested for stability only in that functional, from which the others start. The d⁰ molecules of Cr, Ru and Os were tested too, unless a doubt says otherwise, but are taken as open shells only where all four functionals prefer that by 8 kJ/mol or more, since exact exchange favours it. Other singlet molecules are restricted and untested. r²SCAN has no exact exchange, and usually puts barriers too low. Spin–orbit coupling is left out, but for the levels of free O, OH and halogen atoms, which are from separate first-order PBE0 runs in our DFT code.", "CCSD(T)": "On restricted Hartree–Fock orbitals with a frozen core, in def2-TZVPP, plus MP2's change on going to def2-QZVPP. It isn't extrapolated to a complete basis. Transition metals' outer s and p shells, and the d shells of Ga to Br and In to I, are correlated in these valence bases with no counterpoise correction, which overbinds their saddles and complexes (by up to 26 kJ/mol, or 39%, in a few tests in MP2).", "thermal_terms": "Ideal gases at 1 bar, of rigid rotors with unscaled harmonic vibrations, each in one conformer. The entropy of modes under about 100 cm⁻¹ is damped by Grimme's formula. All the methods share these terms.", "rates": "Transition-state theory from the free reactants over each saddle, with Eckart's tunnelling. That is in series with their meeting, as hard spheres 5 Å across, and with the products' parting, by detailed balance with such a meeting (or for a single product, with its falling apart at kT/h). They're forward rates, in the limit of high pressure, with any complex in a steady state. An error of 10 kJ/mol changes one eightfold at 300 °C. The shared entropies' error can be tenfold too, and isn't in the spread."}, "known_errors": ["Against measurements on small molecules, ωB97M-V missed three of our five marks. Its reaction enthalpies are off by 7 kJ/mol on average (8%) in 27 cases with no transition metal, which passed, and by 20 (24%) in 14 with one, which missed. Its 16 rates of abstraction are off threefold on average, which passed. Its 12 other rates are off twentyfold, and their changes between like cases by 106%, which missed. The worst are its only two of transition metals: Ti(NMe2)4 with NH3 is ten million times too slow, for no known reason, and Fe(CO)4 with H2, which changes spin, 20,000 times too fast. Its 20 activation energies are off by 7 kJ/mol (42%), which missed. In that order CCSD(T), which lacks that Ti case, is off by 6%, 16%, elevenfold, eightfold and 21%. Four more cases have no calculated rate. Nearly all the rates are of silanes and germanes, and none is of Mo, W, Ru, Rh or Ir, nor of an exchange between centres, a silylation, an addition to an oxo or a transfer of O.", "In 47 random cases with a rate, most of them small, a separate search from other random starts gave one over ten times higher in 1 (2%), by 300,000 times, and over ten times lower in 2.", "DFT refines only the potential's lowest saddle for a stage, unless that fails. "], "molecules": {"RhHCl2": {"spin": "triplet", "other_spins_over_it_kJ_mol": {"singlet": {"ωB97M-V": 7.8, "PW6B95-D3(BJ)": 12.0, "PBE0-D3(BJ)": 18.5, "r²SCAN-D4": 26.8}}, "reacting_bonds": ["Rh–Cl 2.19 Å, order 1.07"], "charges_e": ["Rh +0.44"], "dipole_D": 0.22, "symmetry_number": 1}, "BH3": {"spin": "singlet", "reacting_bonds": ["B–H 1.20 Å, order 0.98"], "charges_e": ["B +0.18"], "dipole_D": 0.0, "symmetry_number": 6}, "RhH2Cl": {"spin": "singlet", "reacting_bonds": ["Rh–H 1.50 Å, order 0.96"], "charges_e": ["Rh +0.34"], "dipole_D": 3.88, "symmetry_number": 1}, "BH2Cl": {"spin": "singlet", "reacting_bonds": ["B–Cl 1.74 Å, order 1.32"], "charges_e": ["B +0.17"], "dipole_D": 0.64, "symmetry_number": 2}}, "reaction_enthalpy_at_298_K_kJ_mol": {"ωB97M-V": -76.4, "PW6B95-D3(BJ)": -68.7, "PBE0-D3(BJ)": -66.6, "r²SCAN-D4": -51.6, "CCSD(T)": -76.3, "range": "24.8 kJ/mol, 37% of their mean size", "signs": "agree"}, "of_which_zero_point_kJ_mol": 5.4, "reaction_entropy_at_298_K_J_mol_K": -0.1, "ωB97M-V_reaction_free_energy_at_1_bar_kJ_mol": {"100 °C": -76.7, "200 °C": -77.1, "300 °C": -77.5, "400 °C": -78.0}, "paths": [{"whole_spin": "singlet", "tries": 64, "path": "The lowest found. A lower one may exist.", "stages": [{"no_barrier": "On the potential the free reactants can fall together into the products' complex with no barrier. ωB97X-D3(BJ) single points at 26 places on that approach, from +12 to -211 kJ/mol over those molecules in their lowest spins, show none over 4 kJ/mol, though one between two of them wouldn't show, and that functional and basis tend to bind more than ωB97M-V does."}]}, {"whole_spin": "triplet", "tries": 192, "path": "The lowest that one search found. A lower one may exist.", "another_search": "Those tries were in two searches, and the other's path is 0.0 powers of ten slower at 300 °C in ωB97M-V.", "stages": [{"no_barrier": "On the potential the free reactants can fall together into the products' complex with no barrier. ωB97X-D3(BJ) single points at 23 places on that approach, from +3 to -137 kJ/mol over those molecules in their lowest spins, show none over 4 kJ/mol, though one between two of them wouldn't show, and that functional and basis tend to bind more than ωB97M-V does."}]}], "rates": {"whole_spin": "singlet", "no_saddle": "The methods enter only by the reaction's free energy, so their agreement says nothing of the rate's error.", "°C": [100, 200, 300, 400], "log10_rate_constant_cm3_per_molecule_and_s": {"hard spheres": [-9.2, -9.2, -9.1, -9.1]}, "ωB97M-V_log10_chance_per_collision": [0.0, 0.0, 0.0, 0.0], "ωB97M-V_limited_at_300_°C_by": "the reactants' meeting, so this is only a ceiling, and the need to line up can make the real rate far lower"}, "doubts": ["Some of these results are doubtful; see the notes after them."], "notes_on_the_results": {"doubts": ["CCSD(T) is unsure for RhHCl2, whose T1 diagnostic is 0.063.", "The rate is the singlet path's, which the reactants in their lowest spins can reach only by a change of spin. That crossing wasn't calculated, and can make it far slower."]}, "run_times": ["search over shapes, conformers and spins, with the learned potential OrbMol-v2, 4 runs (4 atoms): 12 to 24 s each on 4 vCPUs (AMD EPYC).", "ωB97X-D3(BJ) relaxations and vibrations, and single points in four functionals, in PySCF, 2 runs (4 atoms): 436 to 741 s each on 16 vCPUs (AMD EPYC, Intel Xeon).", "ωB97X-D3(BJ) relaxations and vibrations, and single points in four functionals, in PySCF, 2 runs (4 atoms): 14 to 18 s each on 4 vCPUs (AMD EPYC).", "search for a reaction's path, with the learned potential OrbMol-v2, 3 runs (8 atoms): 83 to 215 s each on 16 vCPUs (AMD EPYC, Intel Xeon).", "ωB97X-D3(BJ) single points along a path, in PySCF, 3 runs (8 atoms): 314 to 1,693 s each on 8 vCPUs (AMD EPYC).", "ωB97X-D3(BJ) saddle search and vibrations, and single points in four functionals, in PySCF (8 atoms): 2,006 s on 8 vCPUs (AMD EPYC).", "ωB97X-D3(BJ) relaxation of a complex, its vibrations, and single points in four functionals, in PySCF, 4 runs (8 atoms): 288 to 648 s each on 8 vCPUs (AMD EPYC).", "CCSD(T) in a triple-zeta basis, and MP2 in that and a quadruple-zeta one, in PySCF (8 atoms): 3,027 s on 16 vCPUs (AMD EPYC).", "CCSD(T) in a triple-zeta basis, and MP2 in that and a quadruple-zeta one, in PySCF (4 atoms): 468 s on 8 vCPUs (AMD EPYC).", "CCSD(T) in a triple-zeta basis, and MP2 in that and a quadruple-zeta one, in PySCF, 3 runs (4 atoms): 5 to 71 s each on 4 vCPUs (AMD EPYC)."]}